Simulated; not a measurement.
{"formula": "InI2Br", "space_group": "P-1", "property": "band gap", "method": {"name": "HSE06, without phonons or spin–orbit coupling, but for the values that name the coupling", "program": "dft", "known_error": "In our tests on 31 oxides and halides of Zn, Cd, Ga, In, Ge, Sn or Sb, HSE06's gap was nearly always narrower than the measured one, by 0.55 eV on average."}, "notes": ["HSE06's band edges were sought on its k-mesh, at points where the ground state's bands lie at or near their edges, and where its own levels pointed to a narrower gap. So a place that symmetry doesn't fix is usually taken from those bands, and is only rough.", "The change that spin–orbit coupling makes to the gap is from HSE06 made self-consistent with it.", "Coordinates of k are in the reciprocal axes of the conventional cell."], "structure": {"cell": {"a": 7.014, "b": 7.071, "c": 7.737, "alpha": 64.21, "beta": 65.66, "gamma": 61.38}, "sites": [["In", "2i", 0.1635, 0.1649, -0.0002], ["I", "2i", 0.0863, 0.4161, 0.2523], ["I", "2i", 0.4227, 0.7601, 0.2562], ["Br", "2i", 0.2142, 0.9304, 0.7728]], "relaxed_in": "r²SCAN+rVV10", "starting_structure": "a guess, made by putting other elements into another crystal's structure, and relaxing or resizing it with learned potentials"}, "values": {"band_gap_eV": 2.69, "gap_type": "indirect", "valence_top_at": "near k = (0.03, 0.16, −0.09)", "conduction_bottom_at": "near k = (0.46, 0.58, 0.38)", "least_direct_gap_eV": 2.74, "least_direct_gap_at": "near k = (0.41, 0.6, 0.36)", "band_gap_with_spin_orbit_eV": 2.45, "least_direct_gap_with_spin_orbit_eV": 2.6}, "ground_state": {"method": "r²SCAN+rVV10", "program": "dft", "energy_above_hull_meV_per_atom": 3, "band_gap_eV": 2.14, "band_gap_with_spin_orbit_eV": 1.95, "magnetic_order": "none"}, "run_times": {"this_property": ["HSE06 single point with band energies, 2 runs (8 atoms): 14 s (12 k-points, bands at 3 k-points) and 30 s (48 k-points, bands at 11 k-points) on 16 vCPUs (Intel Xeon).", "HSE06+SOC single point with band energies (8 atoms, 12 k-points, bands at 3 k-points): 69 s on 16 vCPUs (Intel Xeon).", "Together these used 30 vCPU-minutes."]}}